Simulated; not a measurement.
{"formula": "TiNb4Te8", "space_group": "P6_3/mmc", "property": "Bader charges", "method": {"name": "r²SCAN+rVV10, with Bader's analysis of the density", "program": "our DFT code", "known_error": "In our tests on over 100 crystals, our DFT code's and VASP's mean charges of an element differed by 0.01 e in the median, and by about 0.3 e at most, in perchlorates, where our DFT code's match a calculation with all the electrons."}, "notes": ["Sites are numbered by element in the order of the structure's list, and are given only where an element's atoms differ by 0.05 e or more.", "A Bader charge is not an oxidation state: in a salt it's usually smaller, and in an alloy it also counts how the atoms share the space.", "Our own script averages the atoms' charges, and gives any maximum of the density on a bond between two like atoms of a non-metal or metalloid to those atoms.", "Electrons between the atoms, as in an electride, count as an atom's unless the density has a maximum there.", "The values leave out spin–orbit coupling.", "The remaining notes are on the crystal's structure and ground state.", "r²SCAN+rVV10 can give a metal moments that are too large, or that the real one lacks, and can choose the wrong order."], "caution": "The crystal's structure or ground state is in some doubt; see the notes after the results.", "structure": {"cell": {"a": 7.45, "c": 13.854}, "sites": [["Ti", "2a", 0, 0, 0], ["Nb", "2b", 0, 0, 0.25], ["Nb", "6h", 0.4897, 0.9794, 0.25], ["Te", "4f", "1/3", "2/3", 0.1133], ["Te", "12k", 0.1689, 0.3378, 0.6227]], "relaxed_in": "r²SCAN+rVV10", "starting_structure": "a guess, made by putting other elements into another crystal's structure, and relaxing or resizing it with learned potentials"}, "values": {"mean_charges_e": {"Ti": 1.38, "Nb": 1.12, "Te": -0.73}, "charges_of_unlike_sites_e": {"Te1": -0.62, "Te2": -0.77}, "mean_basin_volumes_Å3": {"Ti": 11.6, "Nb": 16.3, "Te": 32.0}}, "ground_state": {"method": "r²SCAN+rVV10", "program": "our DFT code", "energy_above_hull_meV_per_atom": 0, "magnetic_order": "antiferromagnetic", "kind_of_order_is_decided_in_this_method": false}, "notes_on_the_results": {"notes": ["The remaining notes are on the crystal's structure and ground state.", "The magnetic order is undecided, since the lowest states are too close to rank with confidence.", "A distortion to a lower symmetry shifts atoms by up to 0.02 Å, which is averaged out in the structure that is given."]}, "run_times": {"this_property": ["Our DFT code, r²SCAN+rVV10 single point with Bader charges (52 atoms, 72 k-points, spin-polarised): 7.5 min on 16 vCPUs (Intel Xeon)."]}}